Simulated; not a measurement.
{"property": "cleavage", "host": "Ge", "host_structure": "diamond-cubic", "plane": "(2 1 1)", "series": ["The cleavage of diamond-cubic Ge", "The cleavage of diamond-cubic crystals on (2 1 1)"], "definition": "The work of separation is the energy to part the crystal at a cut, per unit area, and so is the sum of the two new faces' energies. The rigid one moves the two sides apart with no atom relaxed, and the traction is its slope with the opening. The cut is the one with the lowest relaxed work that was found in the plane's own cell, and the lowest work also counts any wider cell that was searched. Griffith's toughness is the stress intensity at which a sharp mode-I crack on this plane releases the lowest work, by anisotropic elasticity in plane strain. It is given as a range over the directions of the crack's front. It leaves out lattice trapping and plastic flow, so a ductile metal's real toughness is far higher. The z axis is the plane's normal, so a slab's upper face is (2 1 1).", "method": "r²SCAN in VASP 6.6.1 (a patched build), on 32 atoms that are 18.6 Å thick, in a cell of 4.02 × 9.84 Å, with about 12.5 Å of vacuum once they're apart. The learned potential PET-MAD ranked 3 cuts of the plane's own cell, and searched the lowest for other forms, in 70 relaxations from shakes and bursts of heat. It searched 3 doubled cells likewise, for reconstructions and stepped cuts, in 2932 more. r²SCAN then relaxed the starts that are listed, and every value and structure here is DFT's. No atom was added or removed, and a reconstruction of a longer period would be missed. Proposed forms in which a layer peels off, or a whole dense plane of a clean face slides onto other sites, were left out, since in a metastable crystal they begin another phase. The slab's middle, with 10 of its atoms, was held as in the crystal. The rest was relaxed on 12 k-points, and the energy is on 32 k-points, with Gaussian smearing of 0.1 eV and, where its faces differ, a dipole correction. A relaxation had that only if the slab has a gap and its two vacuum levels differ by over 1 eV. The closed cell has the same points in the plane, and its cut was opened by lengthening its third vector, with fewer points along that as it opens. All values are from plane waves to 600 eV and the PAW dataset Ge_d_GW. Stresses were corrected for the basis's Pulay stress. Moments, parallel on each face, were tried on the atoms that lose bonds, in the rigid cut and in any low slab with a gap under 0.6 eV. A magnetic state is given if it's over 4 meV lower, so where moments are just setting in, a traction can be too high by a few per cent of the peak. PBEsol and r²SCAN+rVV10 repeated the key energies, and the traction at r²SCAN's peak, as single points on its structures, strained to their own lattices, but for r²SCAN+rVV10, which is on r²SCAN's. HSE06 repeated the relaxed work on the unstrained structures and 6 k-points, with r²SCAN's change to the finer mesh added. The other functionals had the starting moments of r²SCAN's magnetic states, and tried no others. Bader's charges are from critic2. In Si's buckled faces they make the raised atoms positive, though those are usually held to take the electrons, so they aren't a measure of how the dangling bonds are filled. Neighbours are listed out to 3.00 Å, or to 1.22 times the nearest one's distance if that is more, and gaps are those on the k-mesh. There is no spin–orbit coupling, zero-point motion or temperature.", "known_errors": "On the cases calculated so far, the main method missed its check against published measurements, most of them taken from abstracts or at second hand: Griffith's toughness was off by 31% (0.18 MPa√m) at the median of 37 measured planes of brittle crystals, and too low in 25, and the order was right in 92% of the pairs whose measurements differ by over 30%. The plane of lowest toughness was one that is seen to cleave most readily in 36 of 47 crystals. In a sample of planes, a finer k-mesh or a thicker slab moved the work by under 1%, but by 3% where a face reconstructs deeply. Single points in a second code, our DFT code, on the same structures gave most works within 2%, and all within about 4%. With dispersion a slab still attracts its images: twice the vacuum raised such functionals' works by up to 0.013 J/m², which is 3% of a layered crystal's. A harder search of the wider cells was then added wherever a wider form competes, except in metallic elements, but such a plane may have a still lower one. The traction is that of the cut of the lowest rigid work, and on the learned potential another cut's peak is over 10% lower in 4% of planes.", "doubts": ["Some of these results are doubtful; see the notes after them."], "rigid_work_of_separation_J_per_m2": {"r2SCAN": 3.12, "PBEsol": 3.01, "r2SCAN+rVV10": 3.41}, "relaxed_work_of_separation_J_per_m2": {"r2SCAN": 2.39, "PBEsol": 2.18, "r2SCAN+rVV10": 2.67, "HSE06": 2.36}, "relaxed_work_of_separation_in_a_wider_cell_J_per_m2": {"r2SCAN": 2.36, "PBEsol": 2.14, "r2SCAN+rVV10": 2.63}, "agreement_on_the_lowest_work": "The methods span 0.49 J/m², or 21% of their mean size.", "peak_traction_GPa": {"r2SCAN": 18.8, "PBEsol": 17.5, "r2SCAN+rVV10": 19.3}, "agreement_on_the_traction": "The methods span 1.8 GPa, or 10% of their mean size.", "opening_at_the_peak_r2SCAN_ang": 0.8, "Griffith_toughness_r2SCAN_MPa_sqrt_m": [0.56, 0.57], "stiffness_along_the_normal_r2SCAN_GPa": 151, "cut": {"bonds_broken_in_the_cell": "4 Ge–Ge of 2.46 Å", "outermost_atoms": "1 Ge on both faces", "shape": "it shares one atomic plane's atoms between the sides", "bonds_broken_per_nm2": 10.1, "rigid_work_per_broken_bond_r2SCAN_eV": 1.92}, "perfect_crystal_r2SCAN": {"space_group": "Fd-3m (227)", "conventional_cell_to_which_the_indices_refer": {"a_ang": 5.681}, "gap_eV": 0.31, "atoms": [{"element": "Ge", "neighbours_ang": "4 Ge at 2.460", "bader_charge_e": 0.0}]}, "rigid_opening_r2SCAN": {"columns": ["opening_ang", "energy_J_per_m2", "traction_GPa", "gap_eV", "largest_moment_muB"], "rows": ["0 | 0.0 | 0.03 | 0.31 | –", "0.15 | 0.08 | 9.88 | 0.18 | –", "0.3 | 0.273 | 15.2 | 0.04 | –", "0.45 | 0.525 | 17.7 | 0.08 | –", "0.6 | 0.805 | 18.2 | 0.0 | –", "0.8 | 1.185 | 18.8 | 0.0 | –", "1.05 | 1.634 | 17.0 | 0.0 | –", "1.4 | 2.153 | 12.3 | 0.0 | –", "1.9 | 2.6 | 6.22 | 0.0 | 0.21", "2.6 | 2.886 | 2.88 | 0.0 | 0.27", "3.6 | 3.063 | 0.81 | 0.0 | 0.28", "apart | 3.117 | – | 0.0 | 0.29"]}, "starts_on_the_coarser_mesh_r2SCAN": [{"start": "the rigid cut", "work_J_per_m2": 2.39, "ended": "as the one given"}, {"start": "the rigid cut", "cut": {"bonds_broken_in_the_cell": "4 Ge–Ge of 2.46 Å", "outermost_atoms": "2 Ge on both faces", "gap_between_its_atomic_planes_ang": 1.16}, "work_J_per_m2": 2.67}, {"start": "the potential's lowest", "cut": {"bonds_broken_in_the_cell": "4 Ge–Ge of 2.46 Å", "outermost_atoms": "2 Ge on both faces", "gap_between_its_atomic_planes_ang": 1.16}, "work_J_per_m2": 2.64}, {"start": "a trial of moments", "cut": {"bonds_broken_in_the_cell": "4 Ge–Ge of 2.46 Å", "outermost_atoms": "2 Ge on both faces", "gap_between_its_atomic_planes_ang": 1.16}, "work_J_per_m2": 2.66}, {"start": "a trial of moments", "cut": {"bonds_broken_in_the_cell": "4 Ge–Ge of 2.46 Å", "outermost_atoms": "2 Ge on both faces", "gap_between_its_atomic_planes_ang": 1.16}, "work_J_per_m2": 2.57}, {"start": "a shake of the best", "work_J_per_m2": 2.39}, {"start": "the potential's lowest", "cells": 2, "work_J_per_m2": 2.36, "ended": "as the one given"}, {"start": "the potential's lowest", "cells": 2, "cut": "another, which is stepped", "work_J_per_m2": 2.36}, {"start": "a shake of the best", "cells": 2, "work_J_per_m2": 2.36}], "relaxed_slab_r2SCAN": {"slab_gap_eV": 0.14, "work_function_eV": 4.65, "outermost_atoms_of_either_face": [{"element": "Ge", "depth_ang": 0.0, "moved_outwards_ang": -0.18, "moved_sideways_ang": 1.06, "neighbours_ang": "2 Ge at 2.552, 1 Ge at 2.757", "bader_charge_e": 0.11}, {"element": "Ge", "depth_ang": 0.87, "moved_outwards_ang": 0.11, "moved_sideways_ang": 0.57, "neighbours_ang": "1 Ge at 2.493, 1 Ge at 2.503, 2 Ge at 2.552", "bader_charge_e": -0.09}, {"element": "Ge", "depth_ang": 1.35, "moved_outwards_ang": -0.37, "moved_sideways_ang": 0.58, "neighbours_ang": "1 Ge at 2.493, 2 Ge at 2.514", "bader_charge_e": 0.06}, {"element": "Ge", "depth_ang": 1.94, "moved_outwards_ang": 0.2, "moved_sideways_ang": 0.25, "neighbours_ang": "2 Ge at 2.479, 1 Ge at 2.734, 1 Ge at 2.757", "bader_charge_e": 0.01}, {"element": "Ge", "depth_ang": 1.96, "moved_outwards_ang": 0.18, "moved_sideways_ang": 0.02, "neighbours_ang": "2 Ge at 2.514, 1 Ge at 2.560, 1 Ge at 2.734", "bader_charge_e": -0.03}], "structure": {"cell_ang": [[4.017, 0.0, 0.0], [0.0, 9.84, 0.0], [0.0, 0.0, 31.1]], "atoms_ang": ["Ge 6.026 -9.269 7.301", "Ge 0.000 1.885 6.435", "Ge 8.034 -13.099 8.393", "Ge 2.009 -1.876 7.782", "Ge 10.043 -16.326 9.739", "Ge 4.017 -5.993 8.372", "Ge 12.051 -19.687 10.895", "Ge 6.026 -8.991 9.789", "Ge 14.060 -22.957 12.030", "Ge 8.034 -12.322 10.832", "Ge 16.068 -26.239 13.208", "Ge 10.043 -15.571 12.062", "Ge 18.077 -29.519 14.367", "Ge 12.051 -18.859 13.208", "Ge 20.085 -32.799 15.527", "Ge 14.060 -22.139 14.367", "Ge 22.094 -36.079 16.687", "Ge 16.068 -25.419 15.527", "Ge 24.102 -39.359 17.846", "Ge 18.077 -28.699 16.687", "Ge 26.111 -42.647 18.992", "Ge 20.085 -31.979 17.846", "Ge 28.119 -45.896 20.221", "Ge 22.094 -35.261 19.024", "Ge 30.128 -49.227 21.265", "Ge 24.102 -38.531 20.159", "Ge 32.136 -52.225 22.682", "Ge 26.111 -41.892 21.315", "Ge 34.145 -56.342 23.271", "Ge 28.119 -45.119 22.661", "Ge 36.153 -60.103 24.619", "Ge 30.128 -48.949 23.753"]}}, "slab_in_the_wider_cell_r2SCAN": {"cell": "8.03 × 10.63 Å at 68°", "sort": "a reconstruction of the same cut", "slab_gap_eV": 0.04, "work_function_eV": 4.62, "outermost_atoms_of_either_face": [{"element": "Ge", "depth_ang": 0.0, "neighbours_ang": "1 Ge at 2.571, 1 Ge at 2.615, 1 Ge at 2.768", "bader_charge_e": 0.15}, {"element": "Ge", "depth_ang": 0.36, "neighbours_ang": "1 Ge at 2.557, 1 Ge at 2.574, 1 Ge at 2.645", "bader_charge_e": 0.12}, {"element": "Ge", "depth_ang": 0.83, "neighbours_ang": "1 Ge at 2.475, 1 Ge at 2.530, 1 Ge at 2.697", "bader_charge_e": 0.07}, {"element": "Ge", "depth_ang": 0.88, "neighbours_ang": "1 Ge at 2.475, 1 Ge at 2.532, 1 Ge at 2.571, 1 Ge at 2.645", "bader_charge_e": -0.1}, {"element": "Ge", "depth_ang": 0.97, "neighbours_ang": "1 Ge at 2.473, 1 Ge at 2.517, 1 Ge at 2.530, 1 Ge at 2.615", "bader_charge_e": -0.09}], "structure": {"cell_ang": [[8.034, 0.0, 0.0], [4.017, 9.84, 0.0], [0.0, 0.0, 31.1]], "atoms_ang": ["Ge 6.038 -9.467 7.450", "Ge 0.118 1.884 6.483", "Ge 8.231 -13.136 8.333", "Ge 2.091 -2.117 7.813", "Ge 10.018 -16.340 9.772", "Ge 4.039 -5.939 8.377", "Ge 12.028 -19.698 10.905", "Ge 5.981 -8.971 9.873", "Ge 14.052 -22.946 12.020", "Ge 8.031 -12.335 10.771", "Ge 16.068 -26.238 13.207", "Ge 10.043 -15.551 12.076", "Ge 18.077 -29.518 14.367", "Ge 12.051 -18.858 13.207", "Ge 20.085 -32.798 15.527", "Ge 14.060 -22.138 14.367", "Ge 22.094 -36.078 16.686", "Ge 16.068 -25.418 15.527", "Ge 24.102 -39.357 17.846", "Ge 18.077 -28.698 16.686", "Ge 26.107 -42.697 18.955", "Ge 20.085 -31.978 17.846", "Ge 28.127 -45.857 20.277", "Ge 22.092 -35.301 19.036", "Ge 30.195 -49.302 21.287", "Ge 24.170 -38.496 20.170", "Ge 32.094 -52.311 22.504", "Ge 26.038 -41.915 21.250", "Ge 34.096 -55.891 24.210", "Ge 28.202 -45.125 22.740", "Ge 35.912 -59.760 23.737", "Ge 29.784 -48.629 23.693", "Ge 10.386 -9.587 7.360", "Ge 4.259 1.545 7.316", "Ge 11.969 -13.091 8.313", "Ge 6.075 -2.325 6.843", "Ge 14.133 -16.301 9.804", "Ge 8.076 -5.905 8.549", "Ge 16.001 -19.719 10.883", "Ge 9.976 -8.913 9.766", "Ge 18.079 -22.915 12.018", "Ge 12.043 -12.359 10.776", "Ge 20.085 -26.238 13.207", "Ge 14.063 -15.519 12.098", "Ge 22.094 -29.518 14.367", "Ge 16.068 -18.858 13.207", "Ge 24.102 -32.798 15.527", "Ge 18.077 -22.138 14.367", "Ge 26.111 -36.078 16.686", "Ge 20.085 -25.418 15.527", "Ge 28.119 -39.357 17.846", "Ge 22.094 -28.698 16.686", "Ge 30.128 -42.665 18.977", "Ge 24.102 -31.978 17.846", "Ge 32.140 -45.880 20.282", "Ge 26.119 -35.270 19.033", "Ge 34.190 -49.244 21.181", "Ge 28.142 -38.517 20.148", "Ge 36.131 -52.276 22.676", "Ge 30.153 -41.876 21.281", "Ge 38.080 -56.099 23.240", "Ge 31.940 -45.080 22.721", "Ge 40.052 -60.099 24.570", "Ge 34.132 -48.749 23.603"]}}, "notes_on_the_results": {"doubts": ["HSE06 wasn't run in the wider cell."]}, "run_times": ["r²SCAN relaxation of the crystal, in VASP (2 atoms): 154 s on 16 vCPUs (AMD EPYC).", "a search of cuts and their faces on the learned potential PET-MAD (32 atoms): 224 s on 16 vCPUs (AMD EPYC).", "r²SCAN relaxation of a slab, in VASP, 5 runs (32 atoms): 2,265 to 11,111 s each on 16 vCPUs (AMD EPYC).", "r²SCAN trial of moments, in VASP, 2 runs (32 atoms): 2,358 to 7,862 s each on 16 vCPUs (AMD EPYC, Intel Xeon).", "r²SCAN relaxation of a slab, from a shake, in VASP (32 atoms): 5,534 s on 16 vCPUs (AMD EPYC).", "r²SCAN single point of a slab, in VASP, 5 runs (32 atoms): 1,080 to 5,326 s each on 16 vCPUs (AMD EPYC).", "r²SCAN single point of the closed cell, in VASP, 2 runs (32 atoms): 272 to 2,740 s each on 16 vCPUs (AMD EPYC, Intel Xeon).", "r²SCAN single point of a partly opened cut, in VASP, 10 runs (32 atoms): 2,776 to 13,520 s each on 16 vCPUs (AMD EPYC).", "PBEsol relaxation of the crystal, in VASP (2 atoms): 26 s on 16 vCPUs (AMD EPYC).", "PBEsol single point of the closed cell, in VASP (32 atoms): 886 s on 16 vCPUs (Intel Xeon).", "PBEsol single point of a slab, in VASP, 3 runs (32 atoms): 1,307 to 3,397 s each on 16 vCPUs (AMD EPYC).", "PBEsol single point of a partly opened cut, in VASP (32 atoms): 8,823 s on 16 vCPUs (AMD EPYC).", "r²SCAN+rVV10 single point of the closed cell, in VASP (32 atoms): 1,523 s on 16 vCPUs (AMD EPYC).", "r²SCAN+rVV10 single point of a slab, in VASP, 2 runs (32 atoms): 3,883 to 4,155 s each on 16 vCPUs (AMD EPYC, Intel Xeon).", "r²SCAN+rVV10 single point of a partly opened cut, in VASP (32 atoms): 5,366 s on 16 vCPUs (Intel Xeon).", "HSE06 single point of the closed cell, in VASP (32 atoms): 4,049 s on 32 vCPUs (AMD EPYC).", "HSE06 single point of a slab, in VASP (32 atoms): 6,552 s on 32 vCPUs (Intel Xeon).", "a search of faces in a wider cell on the learned potential PET-MAD, 6 runs (64 atoms): 1,563 to 4,718 s each on 16 vCPUs (AMD EPYC, Intel Xeon).", "r²SCAN relaxation of a slab, in VASP, 5 runs (64 atoms): 5,959 to 15,491 s each on 32 vCPUs (AMD EPYC, Intel Xeon).", "r²SCAN trial of moments, in VASP, 4 runs (64 atoms): 10,021 to 16,123 s each on 32 vCPUs (AMD EPYC, Intel Xeon).", "r²SCAN relaxation of a slab, from a shake, in VASP (64 atoms): 10,819 s on 32 vCPUs (AMD EPYC).", "r²SCAN single point of a slab, in VASP, 2 runs (64 atoms): 7,339 to 8,719 s each on 32 vCPUs (AMD EPYC).", "PBEsol single point of a slab, in VASP, 2 runs (64 atoms): 3,189 to 6,393 s each on 32 vCPUs (AMD EPYC).", "r²SCAN+rVV10 single point of a slab, in VASP, 2 runs (64 atoms): 5,141 to 7,088 s each on 32 vCPUs (AMD EPYC).", "r²SCAN phonons and stiffness of the unstrained crystal, in VASP (32 atoms): 3,230 s on 32 vCPUs (AMD EPYC)."]}